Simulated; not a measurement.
{"property": "energy of slip along a plane", "host": "InSb", "host_structure": "zinc-blende", "slip": "slip by 1/2[1 -1 0] on (1 1 1), in the shuffle set", "condition": "−2% of biaxial strain", "series": ["The slip by 1/2[1 -1 0] on (1 1 1), in the shuffle set in zinc-blende InSb, by biaxial strain"], "definition": "It's the generalised stacking-fault energy: the excess over the perfect crystal, for each unit of area, as the crystal above a plane slips on that below. Its highest value is the unstable fault energy, and isn't a dislocation's Peierls barrier. On the straight path the atoms and the cell relax only along the normal. Its second half mirrors its first. On the free path they also relax sideways, at right angles to the vector. No atom relaxes along the vector, and the plane keeps its smallest cell, so a lower route may exist. The strain lies in the fault's plane, and the crystal is free along the normal.", "method": "r²SCAN, with plane waves and PAW, in a leaning periodic cell of 12 atoms with no vacuum, and one slip plane in its 23 Å. The learned potential PET-MAD mapped 187 shifts, up to 1.6 Å to either side of the straight path, in the unstrained neutral crystal. Its lowest route gave the free path's starts. The plane waves faded out smoothly about a cutoff of 360 eV, with Gaussian smearing of 0.05 eV, and energies are taken to zero width. It was relaxed on 6×6×1 (generalised) k-points, and its energy is on 10×10×1 (generalised). The DFT code's search for lower electronic states ran on each final structure, and included magnetic ones. HSE06, PBEsol and LDA repeated the highest points as single points on r²SCAN's structures, at 300, 300 and 300 eV. The structures were scaled by 0.995 for PBEsol and 0.984 for LDA, which brings the pure host to that functional's own volume. HSE06 took the coarser mesh, and its energies add r²SCAN's change from that to the finer one. There is no spin–orbit coupling, and no vibration or temperature. Neighbours are listed out to 3.46 Å, or to 1.22 times the nearest one's distance if that is more.", "known_errors": "The energy of slip hasn't been checked against measurements. Cells half as long again moved six curves' tops by 0.3% on average. A search on a wider grid, with about four times the points, found no lower unbroken path for any of 20 curves drawn at random. The effect of strain or of carriers hasn't been checked against measurements.", "doubts": ["Some of these results are doubtful; see the notes after them."], "geometry_r2SCAN": {"vector_in_the_printed_cells_ang": [2.271, -3.934, 0.0], "its_length_ang": 4.543, "gap_between_the_atomic_planes_ang": 2.832}, "straight_path": {"highest_energy_mJ_per_m2": {"r2SCAN": 695, "HSE06": 748, "PBEsol": 563, "LDA": 588}, "agreement": "The methods agree on the sign. They span 185, or 29% of their mean size.", "its_share_of_the_vector": 0.5, "steepest_slope_r2SCAN_GPa": 5.26, "curve_r2SCAN": {"share_of_the_vector": [0.062, 0.125, 0.188, 0.25, 0.312, 0.375, 0.438, 0.5], "energy_mJ_per_m2": [14.7, 58.9, 133, 238, 370, 517, 647, 695], "restoring_stress_GPa": [1.03, 2.09, 3.16, 4.18, 5.02, 5.15, 3.5, 0.0], "expansion_along_the_normal_ang": [-0.01, -0.02, -0.04, -0.06, -0.07, -0.08, -0.06, -0.02], "gap_on_the_mesh_eV": [0.94, 0.88, 0.8, 0.69, 0.54, 0.26, 0.0, 0.0], "shortest_distance_across_the_plane_ang": ["In–Sb 2.84", "In–Sb 2.85", "In–Sb 2.87", "In–Sb 2.91", "In–Sb 2.96", "In–Sb 3.05", "In–Sb 3.18", "In–Sb 3.35"]}, "at_the_highest_point_r2SCAN": {"on_the_coarser_mesh_mJ_per_m2": 688, "nearest_inequivalent_atoms": [{"element": "In", "height_ang": -5.19, "neighbours_ang": "3 Sb at 2.810, 1 Sb at 2.844", "bader_charge_e": 0.5}, {"element": "Sb", "height_ang": -2.35, "neighbours_ang": "1 In at 2.844, 3 In at 2.850", "bader_charge_e": -0.47}, {"element": "In", "height_ang": -1.23, "neighbours_ang": "3 Sb at 2.850, 2 Sb at 3.351", "bader_charge_e": 0.57}, {"element": "Sb", "height_ang": 1.23, "neighbours_ang": "3 In at 2.869, 2 In at 3.351", "bader_charge_e": -0.6}, {"element": "In", "height_ang": 2.4, "neighbours_ang": "1 Sb at 2.848, 3 Sb at 2.869", "bader_charge_e": 0.51}, {"element": "Sb", "height_ang": 5.24, "neighbours_ang": "3 In at 2.807, 1 In at 2.848", "bader_charge_e": -0.52}], "cell_ang": [[4.543, 0.0, 0.0], [2.271, 3.934, 0.0], [-1.136, 1.967, 22.956]], "atoms_ang": ["Sb 2.271 3.934 1.433", "In 2.271 1.311 2.434", "Sb 2.271 1.311 5.268", "In 4.543 2.623 6.278", "Sb 4.543 2.623 9.122", "In 2.271 3.934 10.239", "Sb 3.407 1.967 12.702", "In 1.136 3.278 13.865", "Sb 1.136 3.278 16.713", "In 3.407 4.590 17.714", "Sb 3.407 4.590 20.551", "In 3.407 1.967 21.553"]}}, "free_path": {"highest_energy_mJ_per_m2": {"r2SCAN": 627, "HSE06": 689, "PBEsol": 486, "LDA": 504}, "agreement": "The methods agree on the sign. They span 203, or 35% of their mean size.", "its_share_of_the_vector": 0.5, "curve_r2SCAN": {"share_of_the_vector": [0.062, 0.125, 0.188, 0.25, 0.312, 0.375, 0.438, 0.5, 0.562, 0.625, 0.688, 0.75, 0.812, 0.875, 0.938], "energy_mJ_per_m2": [14.7, 58.7, 132, 233, 357, 488, 592, 627, 592, 488, 357, 233, 132, 58.7, 14.7], "restoring_stress_GPa": [1.04, 2.07, 3.09, 3.99, 4.61, 4.36, 2.6, 0.0, -2.6, -4.37, -4.61, -4.0, -3.09, -2.07, -1.04], "expansion_along_the_normal_ang": [-0.01, -0.02, -0.04, -0.07, -0.1, -0.13, -0.15, -0.13, -0.15, -0.13, -0.1, -0.07, -0.04, -0.02, -0.01], "move_to_the_side_ang": [-0.01, -0.03, -0.1, -0.19, -0.29, -0.42, -0.58, -0.71, -0.58, -0.42, -0.29, -0.19, -0.1, -0.03, -0.01], "gap_on_the_mesh_eV": [0.95, 0.88, 0.8, 0.7, 0.51, 0.19, 0.0, 0.0, 0.0, 0.19, 0.51, 0.7, 0.8, 0.88, 0.95], "shortest_distance_across_the_plane_ang": ["In–Sb 2.84", "In–Sb 2.85", "In–Sb 2.87", "In–Sb 2.90", "In–Sb 2.96", "In–Sb 3.03", "In–Sb 3.14", "In–Sb 3.30", "In–Sb 3.14", "In–Sb 3.03", "In–Sb 2.96", "In–Sb 2.90", "In–Sb 2.87", "In–Sb 2.85", "In–Sb 2.84"]}, "at_the_highest_point_r2SCAN": {"on_the_coarser_mesh_mJ_per_m2": 618, "nearest_inequivalent_atoms": [{"element": "In", "height_ang": -5.12, "neighbours_ang": "2 Sb at 2.809, 1 Sb at 2.821, 1 Sb at 2.839", "bader_charge_e": 0.51}, {"element": "Sb", "height_ang": -2.3, "neighbours_ang": "1 In at 2.810, 1 In at 2.839, 2 In at 2.872", "bader_charge_e": -0.47}, {"element": "In", "height_ang": -1.18, "neighbours_ang": "1 Sb at 2.810, 2 Sb at 2.872, 2 Sb at 3.298", "bader_charge_e": 0.57}, {"element": "Sb", "height_ang": 1.18, "neighbours_ang": "1 In at 2.835, 2 In at 2.896, 2 In at 3.298", "bader_charge_e": -0.6}, {"element": "In", "height_ang": 2.36, "neighbours_ang": "1 Sb at 2.835, 1 Sb at 2.843, 2 Sb at 2.896", "bader_charge_e": 0.51}, {"element": "Sb", "height_ang": 5.2, "neighbours_ang": "3 In at 2.808, 1 In at 2.843", "bader_charge_e": -0.52}], "cell_ang": [[4.543, 0.0, 0.0], [2.271, 3.934, 0.0], [-1.754, 1.61, 22.846]], "atoms_ang": ["Sb 2.474 4.051 1.486", "In 2.475 1.429 2.491", "Sb 2.513 1.451 5.323", "In 4.792 2.767 6.340", "Sb 4.519 2.609 9.162", "In 2.209 3.898 10.280", "Sb 2.982 1.721 12.635", "In 0.672 3.011 13.813", "Sb 0.726 3.042 16.655", "In 2.998 4.354 17.659", "Sb 3.000 4.355 20.495", "In 3.001 1.733 21.499"]}}, "perfect_crystal_r2SCAN": {"space_group": "F-43m (216)", "unstrained_cell_to_which_the_indices_refer": {"a_ang": 6.555, "b_ang": 6.555, "c_ang": 6.555, "alpha": 90.0, "beta": 90.0, "gamma": 90.0}, "bulk_modulus_at_fixed_shape_and_sites_GPa": 43, "unstrained_gap_eV": 0.03, "stress_xx_yy_zz_GPa_tension_positive": [-2.0, -2.0, 0.0], "atoms": [{"element": "Sb", "neighbours_ang": "3 In at 2.806, 1 In at 2.832", "bader_charge_e": -0.54}, {"element": "In", "neighbours_ang": "3 Sb at 2.806, 1 Sb at 2.832", "bader_charge_e": 0.54}]}, "notes_on_the_results": {"doubts": ["In HSE06 the DFT code warned of gap_may_close. That is a numerical caution on a cell with little or no gap, and not a finding."]}, "run_times": ["r²SCAN relaxation of the perfect crystal, in the DFT code (2 atoms): 9 s on 8 vCPUs (AMD EPYC).", "a search of paths of slip on the learned potential PET-MAD (6 atoms): 28 s on 16 vCPUs (Intel Xeon).", "r²SCAN single points of the perfect crystal, in the DFT code (12 atoms): 30 s on 8 vCPUs (Intel Xeon).", "r²SCAN relaxations and single points along a slip, in the DFT code, 3 runs (12 atoms): 135 to 1,014 s each on 16 vCPUs (AMD EPYC 9755, Intel Xeon Platinum 8259CL).", "HSE06 single points on r²SCAN's structures, in the DFT code (12 atoms): 112 s on 16 vCPUs (AMD EPYC).", "PBEsol search for the perfect crystal's volume, in the DFT code (2 atoms): 16 s on 8 vCPUs (Intel Xeon).", "PBEsol single points on r²SCAN's structures, in the DFT code (12 atoms): 57 s on 16 vCPUs (AMD EPYC 9755).", "LDA search for the perfect crystal's volume, in the DFT code (2 atoms): 14 s on 8 vCPUs (Intel Xeon).", "LDA single points on r²SCAN's structures, in the DFT code (12 atoms): 59 s on 16 vCPUs (Intel Xeon)."]}